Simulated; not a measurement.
{"property": "nucleation of a metal on a surface: a small cluster", "metal": "Ta", "atoms": 2, "substrate": "θ-TaN(0001), with a full layer of NH in the places of the next N", "series": ["Ta clusters on θ-TaN(0001), with a full layer of NH in the places of the next N, by the number of atoms", "Clusters of 2 atoms on θ-TaN(0001), with a full layer of NH in the places of the next N, by the metal", "Clusters of 2 Ta atoms, by the substrate"], "slab": "The slab was cut from the bulk crystal, with 7 atomic layers, and Ta outermost on both sides before its top was covered. The lowest 3 are held at the bulk's places. Its cell has 108 atoms. θ-TaN has the structure of WC, and isn't the usual hexagonal phase, ε. Barrier films are mostly cubic or amorphous. The full, ordered layer is an idealised ending.", "method": "Plane-wave PAW DFT, with a dipole correction, a 3×3 k-mesh and 0.15 eV of Gaussian smearing, from which the energies are extrapolated to none. PBEsol (cutoff 510 eV) chose the structures. r²SCAN+rVV10 (510 eV) and RPBE (510 eV) relaxed those again wherever they give a value, with no wider search. All are on r²SCAN+rVV10's lattice. In the DFT code each final energy had a search for lower electronic states with collinear spins, which doesn't try every magnetic order. There is no spin–orbit, zero-point or thermal term, and no vibrations were calculated. The free atom is in each method's lowest state, which needn't be the real atom's.", "search": "The learned potentials PET-MAD-S v1.6.0 and PET-OMat-S v1.0.0 (with D3) and a third one relaxed 486 random, grown and altered starts, some of them as deep as the lone adatom, and any that split or came within 4.3 Å of its periodic image was dropped. PBEsol at 450 eV on a 2×2 k-mesh shifted off Γ began to relax 19 of their low structures, and went on with 1, of which 1 had the full settings. A potential also chose some of the relaxations' steps, but every structure here ends on DFT's own forces (at most 0.06 eV/Å, or 0.08 in the other relaxed methods).", "definitions": "On the learned potentials most of this metal's clusters break bonds of this surface, so flat and heaped ones aren't compared. The energies are of the lowest structure that was met by relaxing clusters onto the surface, and include any reaction, so the binding against free atoms is only a lower bound. A positive binding is a gain.", "known_errors": "This method missed our own marks against measurements. In r²SCAN+rVV10, dimers' binding on metals had a median error of 47% (0.09 eV; always guessing the measured median gives 34%), too strong in 6 of 14, with the right sign in 10 of 11 changes over 0.1 eV. Lone atoms' binding, nearly all on metals, had a median error of 26% (0.53 eV; always guessing the measured median gives 15%), too strong in 21 of 26, with the right sign in 48 of 62 changes over 0.1 eV. Whether the flat cluster of six is the lower gave the observed wetting in 50 of 59 pairs, and wrongly said 'wets' in 9 and 'does not wet' in 0, while guessing that metals alone are wetted gets 50. No nitride, silica or passivated face was among these. A search of twice the effort from another seed, on 5 random pairs of this sort, ended over 0.1 eV lower for 3 of 10 structures and as much higher for 1 (by at most 0.6 eV, or 4% of that one's binding against free atoms).", "doubts": ["Some of these results are doubtful; see the notes after them."], "energies_eV": {"binding per atom, against lone adatoms": {"PBEsol": 0.36, "r²SCAN+rVV10": 0.23, "RPBE": 0.17}, "energy per atom over the bulk metal": {"PBEsol": -0.38, "r²SCAN+rVV10": -0.67, "RPBE": -0.44}, "binding per atom, against free atoms": {"PBEsol": 9.32, "r²SCAN+rVV10": 8.97, "RPBE": 7.92}}, "agreement_on_the_sign": {"binding per atom, against lone adatoms": "all 3 methods agree"}, "structures_in_PBEsol": {"surface_cell_ang": [[10.15, 0.0], [-5.07, 8.79]], "lowest": {"shape": "a line", "distances_between_neighbours_ang": [3.04], "each_atom's_nearest_in_the_slab_ang": ["H 1.82, N 1.92, N 2.00, H 2.02, N 2.03", "H 1.83, N 1.88, H 1.94, N 2.03, N 2.06"], "heights_over_the_clean_slab's_highest_atom_but_H_ang": [1.14, 1.15], "slab_bonds_parted": {"H–N": 3}, "largest_move_of_a_slab_atom_but_H_ang": 0.16, "bader_charge_e": 4.14, "atoms'_Hirshfeld_moments_muB": [0.0, 0.0], "moment_of_the_cell_muB": 0.0, "work_function_eV": 4.03, "binding_within_the_cluster_lifted_off_and_frozen_eV": 2.76, "binding_of_that_frozen_cluster_to_the_slab_eV": 15.87, "distance_to_its_periodic_image_ang": 7.5, "atoms_from_its_middle_ang": ["Ta -0.11 1.51 0.00", "Ta 0.11 -1.51 0.00"], "nearest_slab_atoms_ang": ["H -0.27 2.27 1.65", "H 0.21 -2.47 1.57", "N 1.68 -1.53 -1.03", "N -0.91 2.92 -1.05", "H 0.28 -0.03 1.24", "N 1.62 1.42 -0.99", "N -0.91 -0.05 -1.02", "N -0.88 -2.99 -0.99", "H -1.28 -3.67 -0.31", "H 2.46 1.35 -0.35", "Ta -1.74 1.39 -2.38", "Ta 0.82 -0.07 -2.39", "Ta 0.82 2.88 -2.38", "Ta 0.81 -3.03 -2.37", "Ta -1.75 -1.53 -2.35", "H 1.59 4.33 -0.11", "H -3.43 1.42 -0.12", "H 1.69 -4.46 -0.11"]}}, "lone_adatom": {"binding_against_the_free_atom_eV": {"PBEsol": 8.95, "r²SCAN+rVV10": 8.74, "RPBE": 7.74}, "in_PBEsol": {"each_atom's_nearest_in_the_slab_ang": ["H 1.83, H 1.86, N 1.93, N 1.93, N 2.15"], "heights_over_the_clean_slab's_highest_atom_but_H_ang": [1.15], "slab_bonds_parted": {"H–N": 2}, "largest_move_of_a_slab_atom_but_H_ang": 0.09, "bader_charge_e": 2.14, "atoms'_Hirshfeld_moments_muB": [0.0], "moment_of_the_cell_muB": 0.0, "work_function_eV": 4.43}}, "free_atom's_unpaired_electrons": {"PBEsol": 3.0, "r²SCAN+rVV10": 3.0, "RPBE": 3.0}, "bulk_metal_cohesive_energy_eV": {"PBEsol": 8.93, "r²SCAN+rVV10": 8.3, "RPBE": 7.48}, "clean_slab_in_PBEsol": {"work_function_eV": 2.85}, "notes_on_the_results": {"doubts": ["On the learned potentials, bonds of the slab parted under 78% of the clusters of four that were let down on it. Such structures are many, so a lower one may well have been missed, for the lone adatom too.", "The program questioned the state or energy of the lone adatom in r²SCAN+rVV10 (lower_energy_magnetic_state), the lowest cluster in r²SCAN+rVV10 (unconfirmed_state) and the clean slab in r²SCAN+rVV10 (lower_energy_magnetic_state).", "The clean slab is magnetic in r²SCAN+rVV10, which may be an artefact, and the energies there include whatever of that magnetism the metal quenches."]}, "run_times": ["relaxations with a learned potential, and not DFT, 3 runs (109 to 110 atoms): 9 to 17 s each on one shared H100.", "search for a cluster's structures on the learned potential PET-MAD-S v1.6.0, 2 runs (109 to 110 atoms): 664 to 1,101 s each on 8 vCPUs (AMD EPYC).", "search for a cluster's structures on the learned potential PET-OMat-S v1.0.0, 2 runs (109 to 110 atoms): 309 to 606 s each on 8 vCPUs (AMD EPYC, Intel Xeon).", "PBEsol points of a first look at a cluster, in the DFT code, 9 runs (109 to 110 atoms): 96 to 550 s each on 8 vCPUs (AMD EPYC, AMD EPYC 9755, Intel Xeon).", "PBEsol points of a first look at a cluster (first steps chosen on PET-MAD-S v1.6.0, corrected to them), in the DFT code, 4 runs (109 to 110 atoms): 95 to 469 s each on 8 vCPUs (AMD EPYC, Intel Xeon).", "PBEsol points of a first look at a cluster (first steps chosen on PET-OMat-S v1.0.0, corrected to them), in the DFT code, 4 runs (109 to 110 atoms): 93 to 257 s each on 8 vCPUs (AMD EPYC, Intel Xeon).", "PBEsol points that relax a cluster, with the search for lower states (first steps chosen on PET-MAD-S v1.6.0, corrected to them), in the DFT code, 3 runs (109 to 110 atoms): 387 to 497 s each on 32 vCPUs (AMD EPYC, Intel Xeon).", "search for a cluster's structures at the lone adatom's depth, on the learned potential PET-MAD-S v1.6.0, 3 runs (110 atoms): 93 to 158 s each on 16 vCPUs (AMD EPYC, Intel Xeon).", "search for a cluster's structures at the lone adatom's depth, on the learned potential PET-OMat-S v1.0.0, 3 runs (110 atoms): 72 to 109 s each on 16 vCPUs (AMD EPYC).", "PBEsol points of a first look at a cluster (first steps chosen on PET-MAD-S v1.6.0, corrected to them), in the DFT code, 3 runs (110 atoms): 18 to 31 s each on one H100.", "PBEsol points of a first look at a cluster (first steps chosen on PET-OMat-S v1.0.0, corrected to them), in the DFT code, 3 runs (110 atoms): 16 to 35 s each on one H100.", "r²SCAN+rVV10 points that relax a cluster, with the search for lower states (first steps chosen on PET-MAD-S v1.6.0, corrected to them), in the DFT code, 3 runs (109 to 110 atoms): 2,352 to 9,048 s each on 32 vCPUs (AMD EPYC, Intel Xeon).", "RPBE points that relax a cluster, with the search for lower states (first steps chosen on PET-MAD-S v1.6.0, corrected to them), in the DFT code, 3 runs (109 to 110 atoms): 473 to 558 s each on 32 vCPUs (AMD EPYC, Intel Xeon).", "PBEsol single points of a cluster lifted off its slab, with the search for lower states, in the DFT code (2 atoms): 48 s on 8 vCPUs (AMD EPYC 9755).", "r²SCAN+rVV10 relaxation of a clean slab (108 atoms): 5,467 s on 16 vCPUs (AMD EPYC).", "PBEsol relaxation of a clean slab, 2 runs (108 atoms): 94 to 536 s each on 16 vCPUs (AMD EPYC).", "test of whether clusters break a slab's bonds, on the learned potential PET-MAD-S v1.6.0 (112 atoms): 551 s on 4 vCPUs (AMD EPYC).", "test of whether clusters break a slab's bonds, on the learned potential PET-OMat-S v1.0.0 (112 atoms): 407 s on 4 vCPUs (AMD EPYC).", "drawing of a cluster's random starts, 5 runs (109 to 111 atoms): 2 s each on 4 vCPUs (AMD EPYC, Intel Xeon).", "RPBE relaxation of a clean slab, 2 runs (108 atoms): 120 to 1,288 s each on 16 vCPUs (AMD EPYC).", "PBEsol points of a first look at a cluster, in the DFT code, 3 runs (109 atoms): 141 to 470 s each on 16 vCPUs (AMD EPYC, Intel Xeon).", "PBEsol points of a first look at a cluster (first steps chosen on PET-MAD-S v1.6.0, corrected to them), in the DFT code (109 atoms): 257 s on 16 vCPUs (Intel Xeon).", "PBEsol points of a first look at a cluster (first steps chosen on PET-OMat-S v1.0.0, corrected to them), in the DFT code (109 atoms): 250 s on 16 vCPUs (Intel Xeon).", "PBEsol single point of a clean slab, with the search for lower states, in the DFT code (108 atoms): 505 s on 16 vCPUs (AMD EPYC).", "PBEsol states of a free atom in the DFT code (1 atoms): 22 s on 8 vCPUs (AMD EPYC).", "PBEsol relaxation of a bulk metal in the DFT code (1 atoms): 12 s on 8 vCPUs (AMD EPYC).", "r²SCAN+rVV10 single point of a clean slab, with the search for lower states, in the DFT code (108 atoms): 3,111 s on 16 vCPUs (AMD EPYC).", "r²SCAN+rVV10 states of a free atom in the DFT code (1 atoms): 64 s on 8 vCPUs (AMD EPYC).", "r²SCAN+rVV10 relaxation of a bulk metal in the DFT code (1 atoms): 15 s on 8 vCPUs (AMD EPYC).", "RPBE single point of a clean slab, with the search for lower states, in the DFT code (108 atoms): 939 s on 16 vCPUs (AMD EPYC).", "RPBE states of a free atom in the DFT code (1 atoms): 22 s on 8 vCPUs (AMD EPYC).", "RPBE relaxation of a bulk metal in the DFT code (1 atoms): 14 s on 8 vCPUs (AMD EPYC)."]}